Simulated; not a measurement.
{"series": "The wires of Ta (bcc) along [110]", "what_changes": "the diameter, and with it the cross-section's shape and any surplus element", "about": "These values are gathered from the members' own records, and the series may have further members that aren't given here. A pair of members is compared in the methods that have both. The methods disagree on it if two put it in opposite orders, each by more than any stated margin, and it's otherwise too close to tell if one is within that margin. Signs are counted likewise. A percentage is null where the mean size is within the margin. Agreement between methods doesn't show that they're right.", "quantities": [{"quantity": "the ballistic conductance per area along [110], in 1/(fΩ m²)", "methods_and_checks": [{"for": ["0.44 nm, of Ta4", "0.63 nm, of Ta8", "0.83 nm, of Ta14", "1.09 nm, of Ta24", "1.33 nm, of Ta36"], "about": "Plane-wave DFT in VASP, for perfect, free-standing cuts through the crystal, relaxed in r²SCAN in their shortest repeat, and scaled to each other method's lattice. PBEsol+SOC has spin–orbit coupling. Sizes are nominal. The ballistic conductance counts the open channels at 300 K, and isn't a resistivity. It hasn't been checked against measurements."}, {"for": ["1.54 nm, of Ta48"], "about": "Plane-wave DFT in VASP, for perfect, free-standing cuts through the crystal, relaxed in r²SCAN in their shortest repeat, and scaled to each other method's lattice. Sizes are nominal. The ballistic conductance counts the open channels at 300 K, and isn't a resistivity. It hasn't been checked against measurements."}], "members": [{"member": "0.44 nm, of Ta4", "note": "r²SCAN's lower state has almost no moments in the atoms' spheres, as its spin cancels within each. It has moments in r²SCAN, unlike the bulk in these runs. r²SCAN tends to overestimate a metal's moments, so they may be too large or spurious. Only r²SCAN's values are of a state with spin, as the other methods' final runs have none, which is part of their spread. In r²SCAN two starts ended in different states of the spins, and this is the lowest that we found.", "r²SCAN": 0.989, "PBEsol": 2.01, "RPBE": 1.94, "PBEsol+SOC": 2.03}, {"member": "0.63 nm, of Ta8", "note": "It has moments in r²SCAN, unlike the bulk in these runs. r²SCAN tends to overestimate a metal's moments, so they may be too large or spurious. The methods differ by over half on the largest moment, which is part of their spread. Its moments gain only 5 meV, on few k-points, and weren't checked on denser ones, which removed some such gains in other wires. In r²SCAN the conductance changes by over half within 0.1 eV of the chemical potential, so a small error in the levels would move it much.", "r²SCAN": 0.533, "PBEsol": 1.14, "RPBE": 1.14, "PBEsol+SOC": 1.05}, {"member": "0.83 nm, of Ta14", "note": "It has moments in r²SCAN, unlike the bulk in these runs. r²SCAN tends to overestimate a metal's moments, so they may be too large or spurious. The methods differ by over half on the largest moment, which is part of their spread. In r²SCAN the conductance changes by over half within 0.1 eV of the chemical potential, so a small error in the levels would move it much.", "r²SCAN": 0.459, "PBEsol": 0.869, "RPBE": 0.853, "PBEsol+SOC": 0.651}, {"member": "1.09 nm, of Ta24", "note": "It has moments in r²SCAN, unlike the bulk in these runs. r²SCAN tends to overestimate a metal's moments, so they may be too large or spurious. The methods differ by over half on the largest moment, which is part of their spread.", "r²SCAN": 0.449, "PBEsol": 1.03, "RPBE": 1.0, "PBEsol+SOC": 0.85}, {"member": "1.33 nm, of Ta36", "note": "It has moments in r²SCAN, unlike the bulk in these runs. r²SCAN tends to overestimate a metal's moments, so they may be too large or spurious. The methods differ by over half on the largest moment, which is part of their spread.", "r²SCAN": 0.54, "PBEsol": 0.629, "RPBE": 0.57, "PBEsol+SOC": 0.444}, {"member": "1.54 nm, of Ta48", "note": "It has moments in r²SCAN, unlike the bulk in these runs. r²SCAN tends to overestimate a metal's moments, so they may be too large or spurious. The methods differ by over half on the largest moment, which is part of their spread.", "r²SCAN": 0.376, "PBEsol": 0.547, "RPBE": 0.476}], "agreement": {"margin": 0.05, "all methods": {"on_each_member's_sign": {"agree": 6, "disagree": 0}, "on_each_pair's_order": {"agree": 11, "disagree": 2, "too_close_to_tell": 2}}, "PBEsol against r²SCAN": {"on_each_member's_sign": {"agree": 6, "disagree": 0}, "on_each_pair's_order": {"agree": 11, "disagree": 2, "too_close_to_tell": 2}, "mean_difference": 0.48, "mean_absolute_difference_as_percent_of_the_mean_size": 86.0, "mean_absolute_difference_in_changes_between_members_as_percent_of_their_mean_size": 179.9}, "RPBE against r²SCAN": {"on_each_member's_sign": {"agree": 6, "disagree": 0}, "on_each_pair's_order": {"agree": 11, "disagree": 2, "too_close_to_tell": 2}, "mean_difference": 0.439, "mean_absolute_difference_as_percent_of_the_mean_size": 78.7, "mean_absolute_difference_in_changes_between_members_as_percent_of_their_mean_size": 184.1}, "PBEsol+SOC against r²SCAN": {"on_each_member's_sign": {"agree": 5, "disagree": 0}, "on_each_pair's_order": {"agree": 6, "disagree": 2, "too_close_to_tell": 2}, "mean_difference": 0.411, "mean_absolute_difference_as_percent_of_the_mean_size": 75.7, "mean_absolute_difference_in_changes_between_members_as_percent_of_their_mean_size": 223.9}}}, {"quantity": "the excess energy over the bulk and any surplus element, for the nominal surface, in J/m²", "methods_and_checks": [{"for": ["0.44 nm, of Ta4", "0.63 nm, of Ta8", "0.83 nm, of Ta14", "1.09 nm, of Ta24", "1.33 nm, of Ta36"], "about": "Plane-wave DFT in VASP, for perfect, free-standing cuts through the crystal, relaxed in r²SCAN in their shortest repeat, and scaled to each other method's lattice. PBEsol+SOC has spin–orbit coupling. Sizes are nominal. The ballistic conductance counts the open channels at 300 K, and isn't a resistivity. It hasn't been checked against measurements."}, {"for": ["1.54 nm, of Ta48"], "about": "Plane-wave DFT in VASP, for perfect, free-standing cuts through the crystal, relaxed in r²SCAN in their shortest repeat, and scaled to each other method's lattice. Sizes are nominal. The ballistic conductance counts the open channels at 300 K, and isn't a resistivity. It hasn't been checked against measurements."}], "members": [{"member": "0.44 nm, of Ta4", "note": "r²SCAN's lower state has almost no moments in the atoms' spheres, as its spin cancels within each. It has moments in r²SCAN, unlike the bulk in these runs. r²SCAN tends to overestimate a metal's moments, so they may be too large or spurious. Only r²SCAN's values are of a state with spin, as the other methods' final runs have none, which is part of their spread. In r²SCAN two starts ended in different states of the spins, and this is the lowest that we found.", "r²SCAN": 2.91, "PBEsol": 3.03, "RPBE": 2.52}, {"member": "0.63 nm, of Ta8", "note": "It has moments in r²SCAN, unlike the bulk in these runs. r²SCAN tends to overestimate a metal's moments, so they may be too large or spurious. The methods differ by over half on the largest moment, which is part of their spread. Its moments gain only 5 meV, on few k-points, and weren't checked on denser ones, which removed some such gains in other wires. In r²SCAN the conductance changes by over half within 0.1 eV of the chemical potential, so a small error in the levels would move it much.", "r²SCAN": 2.87, "PBEsol": 2.96, "RPBE": 2.49}, {"member": "0.83 nm, of Ta14", "note": "It has moments in r²SCAN, unlike the bulk in these runs. r²SCAN tends to overestimate a metal's moments, so they may be too large or spurious. The methods differ by over half on the largest moment, which is part of their spread. In r²SCAN the conductance changes by over half within 0.1 eV of the chemical potential, so a small error in the levels would move it much.", "r²SCAN": 2.91, "PBEsol": 2.99, "RPBE": 2.53}, {"member": "1.09 nm, of Ta24", "note": "It has moments in r²SCAN, unlike the bulk in these runs. r²SCAN tends to overestimate a metal's moments, so they may be too large or spurious. The methods differ by over half on the largest moment, which is part of their spread.", "r²SCAN": 2.87, "PBEsol": 2.95, "RPBE": 2.51}, {"member": "1.33 nm, of Ta36", "note": "It has moments in r²SCAN, unlike the bulk in these runs. r²SCAN tends to overestimate a metal's moments, so they may be too large or spurious. The methods differ by over half on the largest moment, which is part of their spread.", "r²SCAN": 2.83, "PBEsol": 2.91, "RPBE": 2.47}, {"member": "1.54 nm, of Ta48", "note": "It has moments in r²SCAN, unlike the bulk in these runs. r²SCAN tends to overestimate a metal's moments, so they may be too large or spurious. The methods differ by over half on the largest moment, which is part of their spread.", "r²SCAN": 2.85, "PBEsol": 2.93, "RPBE": 2.5}], "agreement": {"margin": 0.03, "all methods": {"on_each_member's_sign": {"agree": 6, "disagree": 0}, "on_each_pair's_order": {"agree": 3, "disagree": 0, "too_close_to_tell": 12}}, "PBEsol against r²SCAN": {"on_each_member's_sign": {"agree": 6, "disagree": 0}, "on_each_pair's_order": {"agree": 9, "disagree": 0, "too_close_to_tell": 6}, "mean_difference": 0.0883, "mean_absolute_difference_as_percent_of_the_mean_size": 3.1, "mean_absolute_difference_in_changes_between_members_as_percent_of_their_mean_size": 39.7}, "RPBE against r²SCAN": {"on_each_member's_sign": {"agree": 6, "disagree": 0}, "on_each_pair's_order": {"agree": 4, "disagree": 0, "too_close_to_tell": 11}, "mean_difference": -0.37, "mean_absolute_difference_as_percent_of_the_mean_size": 12.9, "mean_absolute_difference_in_changes_between_members_as_percent_of_their_mean_size": 48.3}}}]}